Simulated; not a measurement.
{"material": "Fm-3m MgSe(100) on P-4m2 AlGaAs₂(100) [zincblende (110)]", "family": "junctions of semiconductors and insulators", "design": {"substrate": "AlGaAs2", "film": "MgSe", "fit": 1}, "method": "One abrupt interface between two stoichiometric slabs in vacuum, at 0 K, with the film strained to the substrate. Indices are on the axes of each space group's standard setting. Each crystal was relaxed beforehand in r²SCAN+rVV10 in VASP. The learned potential PET-MAD ranked its faces and endings, and with D3 chose the arrangement, and but for magnetic metals and some other magnets set the film's thinning and inner displacements and each slab's far face, which DFT holds as they are. r²SCAN+rVV10 in our DFT code (PAW, 480 eV, dipole correction) relaxed up to 6 Å on each side of the interface, and the same atoms of each slab alone, for up to three pairs of endings. The values are those of the pair with the highest work of separation less the cost of its two cuts, which is the potential's less what the bare slabs gain in DFT. Band edges are those of the unstrained bulk crystals in HSE06, plus any spin–orbit shift from r²SCAN in VASP, lined up by the atoms' potentials in each slab's middle, and followed to the interface along any field there.", "check_against_measurements": {"summary": "The valence offsets were compared with published measurements on 103 pairs, whatever face was measured, and the conduction offsets on 40, many of them derived from measured gaps. They were 0.91 and 0.93 eV off (root mean square). Half of the valence offsets were within 0.38 eV, but 19 missed by over 1 eV, and the worst by 3.9 eV. Sorted afterwards, those with a face that is said to be made neutral by a partly filled plane, or with a warning of a field, did no better than predicting no change, and those with a gap of over 6 eV were about 1.2 eV off. The work and the dipole are unchecked. About a fifth of the library was added after this comparison: most of its magnets, ordered alloys and semimetals, every crystal of over 24 atoms, and those with Pr, Nd or a noble gas.", "properties": {"valence offset": {"bar": "missed, with a mean error in a change of 0.92 eV, against a bar of 0.35 and 1.76 for predicting no change", "least_change_taken_as_resolved": "0.95 eV"}, "conduction offset": {"bar": "missed, with a mean error in a change of 0.70 eV, against a bar of 0.35 and 1.42 for predicting no change", "least_change_taken_as_resolved": "0.95 eV"}}}, "known_limit": "Our DFT code often warns that a k-mesh, which is shifted off Γ, lacks the crystal's symmetry. For 107 bulk crystals with that warning, the HSE06 gaps were within 0.1 eV of VASP's. Its effect on the slabs is untested.", "warnings": ["Under this face, AlGaAs₂'s ordered cell has planes with unlike shares of Ga and Al, where a random alloy's are alike. So its bare levels and the values belong to this ordering and ending, and needn't be the alloy's.", "AlGaAs₂ is a small ordered cell, which stands for a crystal whose mixed atoms are usually disordered. Its gap and band edges may differ from a random one's by a few tenths of an eV.", "Nothing tests how far the two crystals would react in time, or whether this interface could be grown. Other faces, endings or oxygen contents can give very different values."], "substrate": {"formula": "AlGaAs2", "space_group": "P-4m2", "lattice_lengths_A": [3.996, 3.996, 5.672], "face": "(100)", "cells_in_the_ending": 1, "outer_planes_before_relaxing": "AlAs, GaAs at 2.0 Å", "on_the_relaxed_bare_face": "each element's outermost atom lies at a depth of 0.0 Å for As, 0.7 Å for Al and 2.2 Å for Ga", "hse06_gap_eV": 1.75, "r2scan_rvv10_gap_without_spin_orbit_coupling_eV": 1.46, "spin_orbit_coupling_included": true, "bare_ionisation_energy_eV": 5.42, "bare_electron_affinity_eV": 3.67}, "film": {"formula": "MgSe", "space_group": "Fm-3m", "lattice_lengths_A": [5.451, 5.451, 5.451], "face": "(100)", "cells_in_the_ending": 1, "outer_planes_before_relaxing": "MgSe, MgSe at 2.7 Å", "on_the_relaxed_bare_face": "each element's outermost atom lies at a depth of 0.0 Å for Se and 0.2 Å for Mg", "note": "The lattice lengths are the unstrained crystal's, and the bare levels the strained film's.", "hse06_gap_eV": 2.54, "r2scan_rvv10_gap_without_spin_orbit_coupling_eV": 2.47, "spin_orbit_coupling_included": true, "bare_ionisation_energy_eV": 5.49, "bare_electron_affinity_eV": 2.96}, "fit": "3 cells of MgSe(100) on 2 of AlGaAs₂(100), with [011] along [010], in 45.3 Å² and 90 atoms; the film is strained by +3.7% and −1.9% in the plane and −0.4% along its normal", "values": {"valence_offset_eV": -1.59, "conduction_offset_eV": -0.8, "work_of_separation_J_per_m2": 0.73, "shortest_distance_across_A": 2.6, "interface_dipole_eV": -1.51, "alignment": "staggered (type II), with the lower conduction edge in MgSe and the higher valence edge in AlGaAs₂"}, "standard_errors": {}, "definitions": {"valence_offset_eV": "The film's valence edge less the substrate's.", "conduction_offset_eV": "The film's conduction edge less the substrate's.", "work_of_separation_J_per_m2": "The energy to part the interface into two relaxed slabs, with the film still strained.", "shortest_distance_across_A": "The shortest distance between an atom of the substrate and one of the film.", "interface_dipole_eV": "How far joining raises the film's levels against the substrate's, from where a common vacuum level puts them."}, "search": ["the learned potential PET-MAD, with D3's dispersion, relaxed 32 placings of 2 pairs of endings, and has a work of separation of 0.79 J/m² for this one", "AlGaAs₂ ends, before relaxing and in one cell of its face, in AlAs, GaAs at 2.0 Å", "MgSe ends, before relaxing and in one cell of its face, in MgSe, MgSe at 2.7 Å", "AlGaAs₂'s indices are on its ordered cell's axes, and its (100) is the (110) face of its parent zincblende"], "other_endings": ["in the same DFT with AlGaAs₂ ending in GaAs, AlAs at 2.0 Å, which ranks 0.17 J/m² behind: valence offset −0.86 eV, conduction offset −0.08 eV, dipole −0.89 eV and work of separation 0.56 J/m², with a bare ionisation energy of 5.52 eV for AlGaAs₂ and Mg–As nearest across (its joined cell's furthest atom, of Ga, moved 0.45 Å)"], "bonding": "shortest distance across 2.60 Å (Se–Al, the film's atom first); contacts within 1.17 times their covalent radii and 0.7 Å of both atoms' shortest: Se–Al 4.4 per nm² at 2.60–2.61 Å, Mg–As 4.4 per nm² at 2.63 Å", "structure": {"cell_A": [[3.996, 0.0, 0.0], [0.0, 11.344, 0.0], [0.0, 0.0, 56.0]], "symbols": "Ga As Al As Ga As Al As Ga As Al As Ga As Al As Ga As Al As Ga As Al As Ga As Al As Ga As Al As Ga As Al As Ga As Al As Ga As Al As Ga As Al As Mg Se Mg Se Mg Se Mg Se Mg Se Mg Se Mg Se Mg Se Mg Se Mg Se Mg Se Mg Se Mg Se Mg Se Mg Se Mg Se Mg Se Mg Se Mg Se Mg Se Mg Se", "substrate_atoms": 48, "positions_from_the_learned_potential_A": [[3.99, 10.93, 8.11], [1.99, 4.08, 7.42], [2.0, 2.85, 9.55], [3.99, 1.43, 9.67], [0.0, 11.33, 11.67], [2.0, 4.22, 11.62], [2.0, 2.84, 13.64], [0.0, 1.42, 13.64], [0.0, 0.0, 15.64], [2.0, 4.25, 15.64], [2.0, 2.84, 17.64], [0.0, 1.42, 17.64], [0.0, 0.0, 19.64], [2.0, 4.25, 19.64], [2.0, 2.84, 21.64], [0.0, 1.42, 21.64], [0.0, 0.0, 23.63], [2.0, 4.25, 23.63], [2.0, 2.76, 25.59], [3.99, 1.35, 25.67], [0.0, 0.02, 27.78], [2.0, 4.29, 27.45], [1.99, 2.97, 29.47], [3.99, 1.63, 29.6], [3.99, 5.25, 8.11], [1.99, 9.75, 7.42], [2.0, 8.52, 9.55], [3.99, 7.1, 9.67], [0.0, 5.65, 11.67], [2.0, 9.89, 11.62], [2.0, 8.51, 13.64], [0.0, 7.09, 13.64], [0.0, 5.67, 15.64], [2.0, 9.92, 15.64], [2.0, 8.51, 17.64], [0.0, 7.09, 17.64], [0.0, 5.67, 19.64], [2.0, 9.92, 19.64], [2.0, 8.51, 21.64], [0.0, 7.09, 21.64], [0.0, 5.67, 23.63], [2.0, 9.92, 23.63], [1.99, 8.59, 25.7], [3.99, 7.19, 25.55], [4.0, 5.65, 27.41], [2.0, 9.91, 27.82], [2.0, 8.11, 29.56], [3.99, 6.8, 29.49], [0.01, 9.77, 48.37], [2.0, 0.31, 48.58], [2.0, 0.32, 45.86], [3.99, 9.77, 45.76], [3.99, 9.77, 43.08], [2.0, 0.32, 43.08], [2.0, 0.32, 40.37], [3.99, 9.77, 40.37], [3.99, 9.77, 37.65], [2.0, 0.32, 37.65], [1.99, 0.33, 34.99], [3.99, 9.72, 35.05], [3.99, 2.03, 32.21], [2.0, 0.26, 32.41], [0.01, 5.99, 48.37], [2.0, 7.88, 48.58], [2.0, 7.88, 45.86], [3.99, 5.99, 45.76], [3.99, 5.99, 43.08], [2.0, 7.88, 43.08], [2.0, 7.88, 40.37], [3.99, 5.99, 40.37], [3.99, 5.99, 37.65], [2.0, 7.88, 37.65], [2.0, 7.88, 34.96], [3.99, 5.98, 34.71], [4.0, 9.89, 32.49], [2.0, 8.11, 32.09], [0.01, 2.21, 48.37], [2.0, 4.09, 48.58], [2.0, 4.1, 45.86], [3.99, 2.21, 45.76], [3.99, 2.21, 43.08], [2.0, 4.1, 43.08], [2.0, 4.1, 40.37], [3.99, 2.21, 40.37], [3.99, 2.21, 37.65], [2.0, 4.1, 37.65], [2.0, 4.1, 34.97], [3.99, 2.28, 34.9], [3.99, 5.92, 31.96], [1.99, 4.05, 31.78]], "relaxed_positions_A": [[3.99, 10.93, 8.11], [1.99, 4.08, 7.42], [2.0, 2.85, 9.55], [3.99, 1.43, 9.67], [0.0, 11.33, 11.67], [2.0, 4.22, 11.62], [2.0, 2.84, 13.64], [0.0, 1.42, 13.64], [0.0, 0.0, 15.64], [2.0, 4.25, 15.64], [2.0, 2.84, 17.64], [0.0, 1.42, 17.64], [0.0, 0.0, 19.64], [2.0, 4.25, 19.64], [2.0, 2.84, 21.64], [0.0, 1.42, 21.64], [0.0, 0.0, 23.63], [2.0, 4.25, 23.63], [2.0, 2.77, 25.6], [3.99, 1.35, 25.67], [-0.0, 0.03, 27.77], [2.0, 4.3, 27.48], [1.99, 2.95, 29.48], [3.99, 1.61, 29.62], [3.99, 5.25, 8.11], [1.99, 9.75, 7.42], [2.0, 8.52, 9.55], [3.99, 7.1, 9.67], [0.0, 5.65, 11.67], [2.0, 9.89, 11.62], [2.0, 8.51, 13.64], [0.0, 7.09, 13.64], [0.0, 5.67, 15.64], [2.0, 9.92, 15.64], [2.0, 8.51, 17.64], [0.0, 7.09, 17.64], [0.0, 5.67, 19.64], [2.0, 9.92, 19.64], [2.0, 8.51, 21.64], [0.0, 7.09, 21.64], [0.0, 5.67, 23.63], [2.0, 9.92, 23.63], [2.0, 8.59, 25.69], [3.99, 7.18, 25.56], [3.99, 5.66, 27.42], [1.99, 9.92, 27.83], [1.99, 8.12, 29.55], [3.99, 6.8, 29.51], [0.0, 9.75, 48.41], [2.0, 0.29, 48.61], [2.0, 0.3, 45.89], [3.99, 9.75, 45.79], [3.99, 9.75, 43.11], [2.0, 0.3, 43.11], [2.0, 0.3, 40.4], [3.99, 9.75, 40.4], [3.99, 9.75, 37.68], [2.0, 0.3, 37.68], [1.99, 0.3, 35.01], [3.99, 9.7, 35.09], [3.99, 2.0, 32.23], [1.99, 0.23, 32.44], [0.0, 5.97, 48.41], [2.0, 7.85, 48.61], [2.0, 7.86, 45.89], [3.99, 5.97, 45.79], [3.99, 5.97, 43.11], [2.0, 7.86, 43.11], [2.0, 7.86, 40.4], [3.99, 5.97, 40.4], [3.99, 5.97, 37.68], [2.0, 7.86, 37.68], [1.99, 7.87, 34.95], [3.99, 5.96, 34.77], [3.99, 9.85, 32.5], [1.99, 8.07, 32.15], [0.0, 2.19, 48.41], [2.0, 4.07, 48.61], [2.0, 4.08, 45.89], [3.99, 2.19, 45.79], [3.99, 2.19, 43.11], [2.0, 4.08, 43.11], [2.0, 4.08, 40.4], [3.99, 2.19, 40.4], [3.99, 2.19, 37.68], [2.0, 4.08, 37.68], [1.99, 4.07, 34.93], [3.99, 2.25, 34.95], [3.99, 5.91, 31.98], [1.99, 4.03, 31.85]], "largest_force_eV_per_A": 0.067}, "run_times": ["structure search with the learned potential PET-MAD and D3 (90 atoms): 108 s on 16 vCPUs (Intel Xeon).", "r²SCAN+rVV10 potentials and edges of a bulk crystal in our DFT code, 2 runs (2 to 4 atoms): 5 to 7 s each on 16 vCPUs (AMD EPYC, Intel Xeon).", "HSE06 band edges of a bulk crystal in our DFT code, 2 runs (2 to 4 atoms): 6 to 9 s each on 16 vCPUs (AMD EPYC).", "r²SCAN+rVV10 relaxation of a slab in our DFT code, 5 runs (42 to 90 atoms): 23 to 206 s each on 16 vCPUs (AMD EPYC).", "r²SCAN+rVV10 single point of a slab in our DFT code, 5 runs (42 to 90 atoms): 12 to 318 s each on 16 vCPUs (AMD EPYC, Intel Xeon)."]}